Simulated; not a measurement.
{"material": "P4/nmm NaMgAs(001) on Pmn2₁ Cu₂MgSiS₄(010)", "family": "junctions of semiconductors and insulators", "design": {"substrate": "Cu2MgSiS4", "film": "NaMgAs", "fit": 1}, "method": "One abrupt interface between two stoichiometric slabs in vacuum, at 0 K, with the film strained to the substrate. Indices are on the axes of each space group's standard setting. Each crystal was relaxed beforehand in r²SCAN+rVV10 in VASP. The learned potential PET-MAD ranked its faces and endings, and with D3 chose the arrangement, and but for magnetic metals and some other magnets set the film's thinning and inner displacements and each slab's far face, which DFT holds as they are. r²SCAN+rVV10 in our DFT code (PAW, 480 eV, dipole correction) relaxed up to 6 Å on each side of the interface, and the same atoms of each slab alone, for up to three pairs of endings. The values are those of the pair with the highest work of separation less the cost of its two cuts, which is the potential's less what the bare slabs gain in DFT. Band edges are those of the unstrained bulk crystals in HSE06, plus any spin–orbit shift from r²SCAN in VASP, lined up by the atoms' potentials in each slab's middle, and followed to the interface along any field there.", "check_against_measurements": {"summary": "The valence offsets were compared with published measurements on 103 pairs, whatever face was measured, and the conduction offsets on 40, many of them derived from measured gaps. They were 0.91 and 0.93 eV off (root mean square). Half of the valence offsets were within 0.38 eV, but 19 missed by over 1 eV, and the worst by 3.9 eV. Sorted afterwards, those with a face that is said to be made neutral by a partly filled plane, or with a warning of a field, did no better than predicting no change, and those with a gap of over 6 eV were about 1.2 eV off. The work and the dipole are unchecked. About a fifth of the library was added after this comparison: most of its magnets, ordered alloys and semimetals, every crystal of over 24 atoms, and those with Pr, Nd or a noble gas.", "properties": {"valence offset": {"bar": "missed, with a mean error in a change of 0.92 eV, against a bar of 0.35 and 1.76 for predicting no change", "least_change_taken_as_resolved": "0.95 eV"}, "conduction offset": {"bar": "missed, with a mean error in a change of 0.70 eV, against a bar of 0.35 and 1.42 for predicting no change", "least_change_taken_as_resolved": "0.95 eV"}}}, "warnings": ["Nothing tests how far the two crystals would react in time, or whether this interface could be grown. Other faces, endings or oxygen contents can give very different values."], "substrate": {"formula": "Cu2MgSiS4", "space_group": "Pmn2_1", "lattice_lengths_A": [7.507, 6.385, 6.154], "face": "(010)", "cells_in_the_ending": 1, "outer_planes_before_relaxing": "Cu₂S₂, MgSiS at 1.0 Å, S at 1.3 Å", "on_the_relaxed_bare_face": "each element's outermost atom lies at a depth of 0.0 Å for S, 0.7 Å for Cu, 1.0 Å for Si and 1.2 Å for Mg", "hse06_gap_eV": 3.11, "r2scan_rvv10_gap_without_spin_orbit_coupling_eV": 2.24, "spin_orbit_coupling_included": true, "bare_ionisation_energy_eV": 6.01, "bare_electron_affinity_eV": 2.91}, "film": {"formula": "NaMgAs", "space_group": "P4/nmm", "lattice_lengths_A": [4.365, 4.365, 7.084], "face": "(001)", "cells_in_the_ending": 1, "outer_planes_before_relaxing": "Na, As at 1.0 Å, Mg₂ at 2.6 Å", "on_the_relaxed_bare_face": "each element's outermost atom lies at a depth of 0.0 Å for Na, 0.9 Å for As and 2.4 Å for Mg", "note": "The lattice lengths are the unstrained crystal's, and the bare levels the strained film's.", "hse06_gap_eV": 1.76, "r2scan_rvv10_gap_without_spin_orbit_coupling_eV": 1.73, "spin_orbit_coupling_included": true, "bare_ionisation_energy_eV": 3.31, "bare_electron_affinity_eV": 1.56}, "fit": "7 cells of NaMgAs(001) on 3 of Cu₂MgSiS₄(010), with [210] along [101], in 138.6 Å² and 270 atoms; the film is strained by +4.5% and −0.6% in the plane and −0.9% along its normal", "values": {"valence_offset_eV": 1.75, "conduction_offset_eV": 0.4, "work_of_separation_J_per_m2": 0.34, "shortest_distance_across_A": 2.37, "interface_dipole_eV": -0.95, "alignment": "staggered (type II), with the lower conduction edge in Cu₂MgSiS₄ and the higher valence edge in NaMgAs"}, "standard_errors": {}, "definitions": {"valence_offset_eV": "The film's valence edge less the substrate's.", "conduction_offset_eV": "The film's conduction edge less the substrate's.", "work_of_separation_J_per_m2": "The energy to part the interface into two relaxed slabs, with the film still strained.", "shortest_distance_across_A": "The shortest distance between an atom of the substrate and one of the film.", "interface_dipole_eV": "How far joining raises the film's levels against the substrate's, from where a common vacuum level puts them."}, "search": ["the learned potential PET-MAD, with D3's dispersion, relaxed 32 placings, and has a work of separation of 0.52 J/m² for this one", "Cu₂MgSiS₄ ends, before relaxing and in one cell of its face, in Cu₂S₂, MgSiS at 1.0 Å, S at 1.3 Å", "NaMgAs ends, before relaxing and in one cell of its face, in Na, As at 1.0 Å, Mg₂ at 2.6 Å"], "other_endings": [], "bonding": "shortest distance across 2.37 Å (As–Cu, the film's atom first); contacts within 1.17 times their covalent radii and 0.7 Å of both atoms' shortest: As–Cu 0.7 per nm² at 2.37 Å, Na–S 5.1 per nm² at 2.73–3.14 Å, Na–Cu 2.9 per nm² at 3.08–3.37 Å, Na–Mg 0.7 per nm² at 3.52 Å", "structure": {"cell_A": [[6.154, 7.507, 0.0], [-12.308, 7.507, 0.0], [0.0, 0.0, 51.84]], "symbols": "S S Cu Cu S Si Mg S S Mg Si S Cu Cu S S S S Cu Cu S Si Mg S S Mg Si S Cu Cu S S S S Cu Cu S Si Mg S S Mg Si S Cu Cu S S S S Cu Cu S Si Mg S S Mg Si S Cu Cu S S S S Cu Cu S Si Mg S S Mg Si S Cu Cu S S S S Cu Cu S Si Mg S S Mg Si S Cu Cu S S S S Cu Cu S Si Mg S S Mg Si S Cu Cu S S S S Cu Cu S Si Mg S S Mg Si S Cu Cu S S S S Cu Cu S Si Mg S S Mg Si S Cu Cu S S Na As Mg Mg As Na Na As Mg Mg As Na Na As Mg Mg As Na Na As Mg Mg As Na Na As Mg Mg As Na Na As Mg Mg As Na Na As Mg Mg As Na Na As Mg Mg As Na Na As Mg Mg As Na Na As Mg Mg As Na Na As Mg Mg As Na Na As Mg Mg As Na Na As Mg Mg As Na Na As Mg Mg As Na Na As Mg Mg As Na Na As Mg Mg As Na Na As Mg Mg As Na Na As Mg Mg As Na Na As Mg Mg As Na Na As Mg Mg As Na Na As Mg Mg As Na", "substrate_atoms": 144, "positions_from_the_learned_potential_A": [[-5.41, 9.23, 6.79], [-5.41, 13.29, 6.79], [-3.33, 9.37, 7.51], [-3.33, 13.15, 7.52], [-2.11, 7.5, 7.7], [-6.1, 7.51, 7.83], [-6.02, 11.26, 8.02], [-2.36, 11.26, 8.18], [-5.48, 7.51, 9.9], [-3.01, 7.51, 10.0], [-3.03, 11.26, 10.22], [-5.17, 11.26, 10.32], [0.01, 9.34, 11.08], [-6.15, 5.68, 11.08], [-2.26, 9.53, 11.21], [-8.42, 5.49, 11.21], [-5.35, 9.23, 13.25], [-5.35, 13.29, 13.25], [-3.08, 9.4, 13.36], [-3.08, 13.12, 13.36], [-2.09, 7.51, 14.17], [-6.11, 7.51, 14.28], [-6.09, 11.26, 14.42], [-2.39, 11.26, 14.52], [-5.47, 7.51, 16.32], [-3.02, 7.51, 16.41], [-3.03, 11.26, 16.56], [-5.17, 11.26, 16.66], [-0.01, 9.37, 17.48], [-6.16, 5.65, 17.48], [-2.28, 9.54, 17.58], [-8.43, 5.47, 17.58], [-5.37, 9.27, 19.64], [-5.36, 13.3, 19.69], [-3.1, 9.41, 19.72], [-3.1, 13.1, 19.73], [-2.11, 7.5, 20.5], [-6.12, 7.53, 20.59], [-6.14, 11.28, 20.85], [-2.42, 11.26, 20.89], [-5.43, 7.54, 22.65], [-2.98, 7.49, 22.74], [-3.03, 11.29, 22.94], [-5.19, 11.29, 23.19], [-0.25, 9.39, 23.29], [-6.37, 5.62, 23.21], [-2.36, 9.53, 23.97], [-8.46, 5.53, 23.93], [0.74, 1.72, 6.79], [0.74, 5.78, 6.79], [-9.49, 9.37, 7.51], [2.82, 5.64, 7.52], [-8.26, 7.5, 7.7], [-12.26, 7.51, 7.83], [0.13, 3.75, 8.02], [-8.51, 11.26, 8.18], [-11.63, 7.51, 9.9], [-9.17, 7.51, 10.0], [-9.19, 11.26, 10.22], [0.99, 3.75, 10.32], [-6.14, 9.34, 11.08], [-6.15, 13.19, 11.08], [-8.42, 9.53, 11.21], [3.89, 5.49, 11.21], [0.8, 1.72, 13.25], [0.8, 5.79, 13.25], [-9.24, 9.4, 13.36], [3.07, 5.61, 13.36], [-8.24, 7.51, 14.17], [-12.26, 7.51, 14.28], [0.06, 3.75, 14.42], [-8.55, 11.26, 14.52], [-11.62, 7.51, 16.32], [-9.17, 7.51, 16.41], [-9.18, 11.26, 16.56], [0.99, 3.75, 16.66], [-6.16, 9.37, 17.48], [-6.16, 13.16, 17.48], [-8.43, 9.54, 17.58], [3.88, 5.47, 17.58], [0.78, 1.73, 19.66], [0.78, 5.74, 19.66], [-9.26, 9.4, 19.72], [3.05, 5.61, 19.71], [-8.25, 7.51, 20.49], [-12.27, 7.53, 20.71], [0.01, 3.72, 20.88], [-8.6, 11.26, 20.85], [-11.67, 7.61, 22.8], [-9.21, 7.56, 22.7], [3.06, 3.76, 22.88], [0.93, 3.61, 23.19], [-6.38, 9.43, 23.31], [-6.37, 13.16, 23.44], [-8.48, 9.57, 23.93], [3.77, 5.51, 23.9], [0.74, 9.23, 6.79], [-5.41, 5.78, 6.79], [2.82, 9.37, 7.51], [-3.33, 5.64, 7.52], [4.04, 7.5, 7.7], [0.05, 7.51, 7.83], [-6.02, 3.75, 8.02], [-2.36, 3.75, 8.18], [0.68, 7.51, 9.9], [3.14, 7.51, 10.0], [-3.03, 3.75, 10.22], [-5.17, 3.75, 10.32], [0.01, 1.83, 11.08], [0.01, 5.68, 11.08], [-2.26, 2.02, 11.21], [-2.26, 5.49, 11.21], [0.8, 9.23, 13.25], [-5.35, 5.79, 13.25], [-3.08, 1.9, 13.36], [-3.08, 5.61, 13.36], [4.06, 7.51, 14.17], [0.05, 7.51, 14.28], [-6.09, 3.75, 14.42], [-2.39, 3.75, 14.52], [0.69, 7.51, 16.32], [3.14, 7.51, 16.41], [-3.03, 3.75, 16.56], [-5.17, 3.75, 16.66], [-0.01, 1.86, 17.48], [-0.01, 5.65, 17.48], [-2.28, 2.03, 17.58], [-2.28, 5.47, 17.58], [0.79, 9.21, 19.65], [-5.35, 5.79, 19.63], [-3.1, 1.89, 19.72], [-3.09, 5.59, 19.73], [4.07, 7.5, 20.47], [0.02, 7.48, 20.63], [-6.11, 3.75, 20.77], [-2.45, 3.74, 20.87], [0.66, 7.46, 22.7], [3.13, 7.54, 22.65], [-3.03, 3.7, 22.93], [-5.21, 3.74, 23.12], [0.02, 1.82, 24.58], [-0.17, 5.52, 23.44], [-2.27, 1.99, 23.92], [-2.35, 5.45, 23.94], [-7.64, 8.04, 45.05], [-5.88, 5.36, 44.14], [-5.44, 7.5, 42.61], [-8.08, 5.9, 42.62], [-7.64, 8.04, 41.13], [-5.87, 5.35, 40.1], [-7.63, 8.03, 38.21], [-5.87, 5.35, 37.16], [-5.43, 7.5, 35.64], [-8.07, 5.89, 35.65], [-7.63, 8.04, 34.14], [-5.87, 5.35, 33.08], [-7.63, 8.03, 31.19], [-5.86, 5.36, 30.26], [-5.44, 7.51, 28.72], [-8.05, 5.91, 28.75], [-7.57, 7.99, 27.19], [-5.84, 5.22, 26.16], [0.27, 1.61, 45.05], [-10.28, 6.43, 44.14], [-9.84, 8.58, 42.61], [-6.32, 14.47, 42.62], [0.27, 1.61, 41.13], [-10.27, 6.43, 40.1], [0.28, 1.6, 38.21], [-10.27, 6.43, 37.16], [-9.83, 8.57, 35.64], [-6.31, 14.47, 35.65], [0.28, 1.6, 34.14], [-10.27, 6.43, 33.08], [0.28, 1.6, 31.19], [-10.3, 6.53, 30.17], [-9.79, 8.57, 28.55], [-6.3, 14.47, 28.61], [0.28, 1.6, 26.98], [-4.04, 13.71, 26.11], [-4.12, 2.68, 45.05], [3.79, 7.5, 44.14], [-1.93, 2.14, 42.61], [1.59, 8.04, 42.62], [-4.12, 2.68, 41.13], [3.8, 7.5, 40.1], [-4.11, 2.67, 38.21], [3.8, 7.5, 37.16], [-1.92, 2.14, 35.64], [1.6, 8.03, 35.65], [-4.11, 2.67, 34.14], [3.8, 7.5, 33.08], [-4.11, 2.67, 31.19], [3.83, 7.51, 30.15], [-1.96, 2.13, 28.63], [1.57, 8.03, 28.71], [-4.18, 2.69, 27.26], [3.64, 7.52, 26.1], [-2.36, 11.26, 45.05], [-0.61, 8.58, 44.14], [-0.17, 10.72, 42.61], [-2.8, 9.11, 42.62], [-2.37, 11.26, 41.13], [-0.6, 8.57, 40.1], [-2.36, 11.25, 38.21], [-0.6, 8.57, 37.16], [-0.16, 10.72, 35.64], [-2.8, 9.11, 35.65], [-2.36, 11.25, 34.14], [-0.6, 8.57, 33.08], [-2.36, 11.25, 31.19], [-0.59, 8.52, 30.25], [-0.17, 10.71, 28.79], [-2.82, 9.1, 28.81], [-2.35, 11.24, 27.38], [-0.67, 8.6, 26.24], [-6.76, 12.33, 45.05], [-5.0, 9.65, 44.14], [-4.57, 11.79, 42.61], [-7.2, 10.18, 42.62], [-6.76, 12.33, 41.13], [-4.99, 9.64, 40.1], [-6.75, 12.32, 38.21], [-4.99, 9.64, 37.16], [-4.55, 11.79, 35.64], [-7.19, 10.18, 35.65], [-6.75, 12.32, 34.14], [-4.99, 9.64, 33.08], [-6.75, 12.32, 31.19], [-5.04, 9.66, 30.25], [-4.56, 11.8, 28.76], [-7.17, 10.16, 28.65], [-6.7, 12.32, 27.19], [-4.77, 9.66, 26.08], [1.15, 5.9, 45.05], [-9.4, 10.72, 44.14], [3.35, 5.36, 42.61], [0.71, 3.75, 42.62], [1.15, 5.9, 41.13], [-9.39, 10.72, 40.1], [1.16, 5.89, 38.21], [-9.39, 10.72, 37.16], [3.36, 5.35, 35.64], [0.72, 3.74, 35.65], [1.16, 5.89, 34.14], [-9.39, 10.72, 33.08], [1.16, 5.89, 31.19], [-9.43, 10.71, 30.11], [3.37, 5.37, 28.65], [0.72, 3.76, 28.61], [1.13, 5.92, 27.15], [-9.44, 10.99, 26.11], [-3.24, 6.97, 45.05], [-1.49, 4.29, 44.14], [-1.05, 6.43, 42.61], [-3.68, 4.82, 42.62], [-3.25, 6.97, 41.13], [-1.48, 4.28, 40.1], [-3.23, 6.96, 38.21], [-1.48, 4.28, 37.16], [-1.04, 6.43, 35.64], [-3.67, 4.82, 35.65], [-3.24, 6.96, 34.14], [-1.48, 4.28, 33.08], [-3.23, 6.96, 31.19], [-1.44, 4.23, 30.16], [-1.05, 6.41, 28.68], [-3.69, 4.83, 28.73], [-3.25, 6.99, 27.28], [-1.53, 4.15, 26.17]], "relaxed_positions_A": [[-5.41, 9.23, 6.79], [-5.41, 13.29, 6.79], [-3.33, 9.37, 7.51], [-3.33, 13.15, 7.52], [-2.11, 7.5, 7.7], [-6.1, 7.51, 7.83], [-6.02, 11.26, 8.02], [-2.36, 11.26, 8.18], [-5.48, 7.51, 9.9], [-3.01, 7.51, 10.0], [-3.03, 11.26, 10.22], [-5.17, 11.26, 10.32], [0.01, 9.34, 11.08], [-6.15, 5.68, 11.08], [-2.26, 9.53, 11.21], [-8.42, 5.49, 11.21], [-5.35, 9.23, 13.25], [-5.35, 13.29, 13.25], [-3.08, 9.4, 13.36], [-3.08, 13.12, 13.36], [-2.09, 7.51, 14.17], [-6.11, 7.51, 14.28], [-6.09, 11.26, 14.42], [-2.39, 11.26, 14.52], [-5.47, 7.51, 16.32], [-3.02, 7.51, 16.41], [-3.03, 11.26, 16.56], [-5.17, 11.26, 16.66], [-0.01, 9.37, 17.48], [-6.16, 5.65, 17.48], [-2.28, 9.54, 17.58], [-8.43, 5.47, 17.58], [-5.36, 9.27, 19.64], [-5.36, 13.28, 19.66], [-3.09, 9.4, 19.73], [-3.09, 13.11, 19.74], [-2.11, 7.5, 20.54], [-6.12, 7.53, 20.61], [-6.13, 11.29, 20.87], [-2.42, 11.26, 20.89], [-5.43, 7.53, 22.66], [-2.96, 7.48, 22.81], [-3.01, 11.27, 22.95], [-5.17, 11.28, 23.18], [-0.2, 9.39, 23.31], [-6.36, 5.61, 23.25], [-2.32, 9.53, 23.97], [-8.46, 5.52, 23.93], [0.74, 1.72, 6.79], [0.74, 5.78, 6.79], [-9.49, 9.37, 7.51], [2.82, 5.64, 7.52], [-8.26, 7.5, 7.7], [-12.26, 7.51, 7.83], [0.13, 3.75, 8.02], [-8.51, 11.26, 8.18], [-11.63, 7.51, 9.9], [-9.17, 7.51, 10.0], [-9.19, 11.26, 10.22], [0.99, 3.75, 10.32], [-6.14, 9.34, 11.08], [-6.15, 13.19, 11.08], [-8.42, 9.53, 11.21], [3.89, 5.49, 11.21], [0.8, 1.72, 13.25], [0.8, 5.79, 13.25], [-9.24, 9.4, 13.36], [3.07, 5.61, 13.36], [-8.24, 7.51, 14.17], [-12.26, 7.51, 14.28], [0.06, 3.75, 14.42], [-8.55, 11.26, 14.52], [-11.62, 7.51, 16.32], [-9.17, 7.51, 16.41], [-9.18, 11.26, 16.56], [0.99, 3.75, 16.66], [-6.16, 9.37, 17.48], [-6.16, 13.16, 17.48], [-8.43, 9.54, 17.58], [3.88, 5.47, 17.58], [0.79, 1.71, 19.66], [0.77, 5.73, 19.66], [-9.26, 9.39, 19.72], [3.04, 5.6, 19.71], [-8.25, 7.51, 20.52], [-12.26, 7.49, 20.71], [0.02, 3.7, 20.9], [-8.6, 11.26, 20.85], [-11.68, 7.55, 22.77], [-9.22, 7.55, 22.76], [3.07, 3.76, 22.9], [0.94, 3.59, 23.18], [-6.37, 9.42, 23.37], [-6.35, 13.14, 23.6], [-8.48, 9.57, 23.94], [3.76, 5.5, 23.92], [0.74, 9.23, 6.79], [-5.41, 5.78, 6.79], [2.82, 9.37, 7.51], [-3.33, 5.64, 7.52], [4.04, 7.5, 7.7], [0.05, 7.51, 7.83], [-6.02, 3.75, 8.02], [-2.36, 3.75, 8.18], [0.68, 7.51, 9.9], [3.14, 7.51, 10.0], [-3.03, 3.75, 10.22], [-5.17, 3.75, 10.32], [0.01, 1.83, 11.08], [0.01, 5.68, 11.08], [-2.26, 2.02, 11.21], [-2.26, 5.49, 11.21], [0.8, 9.23, 13.25], [-5.35, 5.79, 13.25], [-3.08, 1.9, 13.36], [-3.08, 5.61, 13.36], [4.06, 7.51, 14.17], [0.05, 7.51, 14.28], [-6.09, 3.75, 14.42], [-2.39, 3.75, 14.52], [0.69, 7.51, 16.32], [3.14, 7.51, 16.41], [-3.03, 3.75, 16.56], [-5.17, 3.75, 16.66], [-0.01, 1.86, 17.48], [-0.01, 5.65, 17.48], [-2.28, 2.03, 17.58], [-2.28, 5.47, 17.58], [0.79, 9.19, 19.64], [-5.36, 5.79, 19.63], [-3.1, 1.87, 19.72], [-3.1, 5.61, 19.73], [4.07, 7.48, 20.47], [0.02, 7.47, 20.64], [-6.1, 3.74, 20.78], [-2.44, 3.74, 20.86], [0.69, 7.44, 22.7], [3.16, 7.53, 22.69], [-3.0, 3.69, 22.93], [-5.18, 3.74, 23.1], [0.01, 1.99, 24.7], [-0.1, 5.52, 23.57], [-2.23, 1.99, 23.91], [-2.31, 5.43, 23.94], [-7.64, 8.06, 45.14], [-5.89, 5.38, 44.23], [-5.45, 7.52, 42.7], [-8.09, 5.91, 42.71], [-7.65, 8.06, 41.21], [-5.88, 5.37, 40.19], [-7.64, 8.05, 38.3], [-5.88, 5.37, 37.25], [-5.44, 7.52, 35.73], [-8.08, 5.91, 35.74], [-7.64, 8.05, 34.23], [-5.88, 5.37, 33.17], [-7.64, 8.05, 31.28], [-5.86, 5.38, 30.3], [-5.44, 7.51, 28.75], [-8.05, 5.91, 28.8], [-7.56, 7.98, 27.17], [-5.89, 5.25, 26.27], [0.27, 1.62, 45.14], [-10.28, 6.45, 44.23], [-9.85, 8.59, 42.7], [-6.33, 14.49, 42.71], [0.27, 1.62, 41.21], [-10.27, 6.44, 40.19], [0.28, 1.62, 38.3], [-10.27, 6.44, 37.25], [-9.83, 8.59, 35.73], [-6.32, 14.49, 35.74], [0.28, 1.62, 34.23], [-10.27, 6.44, 33.17], [0.28, 1.62, 31.28], [-10.3, 6.54, 30.2], [-9.77, 8.59, 28.58], [-6.3, 14.47, 28.63], [0.27, 1.63, 27.03], [-3.95, 13.7, 26.21], [-4.13, 2.7, 45.14], [3.78, 7.52, 44.23], [-1.93, 2.16, 42.7], [1.59, 8.06, 42.71], [-4.13, 2.7, 41.21], [3.79, 7.51, 40.19], [-4.12, 2.69, 38.3], [3.79, 7.52, 37.25], [-1.92, 2.15, 35.73], [1.59, 8.05, 35.74], [-4.12, 2.69, 34.23], [3.79, 7.51, 33.17], [-4.12, 2.69, 31.28], [3.83, 7.5, 30.17], [-1.97, 2.15, 28.69], [1.57, 8.04, 28.75], [-4.19, 2.7, 27.27], [3.61, 7.6, 26.18], [-2.37, 11.28, 45.14], [-0.61, 8.59, 44.23], [-0.18, 10.74, 42.7], [-2.81, 9.13, 42.71], [-2.37, 11.28, 41.21], [-0.6, 8.59, 40.19], [-2.36, 11.27, 38.3], [-0.6, 8.59, 37.25], [-0.16, 10.73, 35.73], [-2.8, 9.12, 35.74], [-2.36, 11.27, 34.23], [-0.6, 8.59, 33.17], [-2.36, 11.27, 31.28], [-0.59, 8.52, 30.29], [-0.17, 10.72, 28.84], [-2.82, 9.11, 28.85], [-2.34, 11.25, 27.38], [-0.69, 8.66, 26.33], [-6.76, 12.35, 45.14], [-5.01, 9.67, 44.23], [-4.57, 11.81, 42.7], [-7.21, 10.2, 42.71], [-6.77, 12.35, 41.21], [-5.0, 9.66, 40.19], [-6.76, 12.34, 38.3], [-5.0, 9.66, 37.25], [-4.56, 11.81, 35.73], [-7.2, 10.2, 35.74], [-6.76, 12.34, 34.23], [-5.0, 9.66, 33.17], [-6.76, 12.34, 31.28], [-5.05, 9.68, 30.28], [-4.56, 11.81, 28.78], [-7.16, 10.18, 28.65], [-6.68, 12.34, 27.13], [-4.76, 9.65, 26.19], [1.15, 5.91, 45.14], [-9.4, 10.74, 44.23], [3.34, 5.38, 42.7], [0.71, 3.77, 42.71], [1.14, 5.91, 41.21], [-9.39, 10.73, 40.19], [1.16, 5.91, 38.3], [-9.39, 10.73, 37.25], [3.35, 5.37, 35.73], [0.72, 3.76, 35.74], [1.15, 5.91, 34.23], [-9.39, 10.73, 33.17], [1.16, 5.91, 31.28], [-9.41, 10.74, 30.12], [3.38, 5.38, 28.64], [0.71, 3.79, 28.65], [1.11, 5.95, 27.11], [-9.44, 10.99, 26.15], [-3.25, 6.99, 45.14], [-1.49, 4.3, 44.23], [-1.05, 6.45, 42.7], [-3.69, 4.84, 42.71], [-3.25, 6.99, 41.21], [-1.48, 4.3, 40.19], [-3.24, 6.98, 38.3], [-1.48, 4.3, 37.25], [-1.04, 6.44, 35.73], [-3.68, 4.83, 35.74], [-3.24, 6.98, 34.23], [-1.48, 4.3, 33.17], [-3.24, 6.98, 31.28], [-1.44, 4.25, 30.19], [-1.06, 6.43, 28.71], [-3.7, 4.84, 28.78], [-3.26, 7.0, 27.27], [-1.61, 4.23, 26.29]], "largest_force_eV_per_A": 0.035}, "run_times": ["structure search with the learned potential PET-MAD and D3 (270 atoms): 482 s on 16 vCPUs (AMD EPYC).", "r²SCAN+rVV10 potentials and edges of a bulk crystal in our DFT code, 2 runs (6 to 16 atoms): 4 to 19 s each on 16 vCPUs (AMD EPYC, Intel Xeon).", "HSE06 band edges of a bulk crystal in our DFT code, 2 runs (6 to 16 atoms): 12 to 22 s each on 16 vCPUs (AMD EPYC, Intel Xeon).", "r²SCAN+rVV10 relaxation of a slab in our DFT code, 3 runs (126 to 270 atoms): 103 to 1,459 s each on 16 vCPUs (Intel Xeon).", "r²SCAN+rVV10 single point of a slab in our DFT code, 3 runs (126 to 270 atoms): 70 to 681 s each on 16 vCPUs (Intel Xeon)."]}